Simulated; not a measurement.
{"property": "binding of a point defect to a dislocation", "host": "Al", "host_structure": "fcc", "dislocation": "1/2⟨110⟩ edge dislocation", "burgers_vector": "1/2⟨110⟩, 2.84 Å long", "line": "⟨112⟩", "glide_plane": "{111}", "defect": "P in place of Al", "series": ["Substitutes for Al, and its vacancy, at the 1/2⟨110⟩ edge dislocation in Al, by defect", "P in place of Al at the dislocations of Al, by dislocation", "Substitutional P at the 1/2⟨110⟩ edge dislocation in fcc elements, by host"], "definition": "The defect's energy in the perfect crystal less that at its best place found at the core, each over the same cell without it, so that a positive value means attraction. The defect is defined by the atoms added and removed, and may take any shape.", "cell": "A periodic cell of 744 atoms, 9.8 Å long along the line, has two straight dislocations of opposite sign. Each lies 25 Å from the nearest other, and the cell was strained to cancel its mean normal stresses across the line, which leaves shear stresses of up to 0.4 GPa. Like dislocations repeat every 44 Å on a glide plane, which makes a split or spread core narrower than a lone one. One dislocation takes the defect.", "method": "Plane-wave PAW DFT in our DFT code, at 0 K, with no vibrations or spin–orbit coupling. Every run has a cutoff of 330 eV (the middle of its fade, and below the program's default for many elements) and Gaussian smearing of 0.25 eV. PBEsol relaxed the structures, at its own lattice. The values in r²SCAN and RPBE are single points on those, scaled to each one's own volume. Each supercell's energy follows our DFT code's search for lower electronic states, magnetic ones included. The reference is a perfect supercell of 288 atoms with the same length along the line. Forces are under 0.02 eV/Å, with the atoms over 11 Å across the line from the defect held, on a 1×1×2 k-mesh that is shifted by a quarter step. Half-shifted meshes of 2×2×7 and 3×3×7 in the two cells, run from the same moments with no new search, change PBEsol's binding by -0.02 eV, which is added to each method's value. They also decide between places within 0.08 eV.", "search": "At the core the learned potential PET-MAD made 45 relaxations, from unlike sites and from random leaps. DFT relaxed 6 structures: the lowest of those and some sites picked for their strain or bonding. The perfect crystal was searched likewise, with 2 in DFT.", "known_errors": "This kind of calculation narrowly missed its check against measurements. r²SCAN gave 9 of 13 bindings within a factor of 1.5 (median error 18%), while H in Al, N in Fe, O in Ta and Ag in Al were 36 to 70% too weak. Differences between like cases had 13 of 16 signs right, but a median error of 53%, where 50% was allowed. That covers only the hosts Al, Fe, Ni, Cu, Ag, Ta and W. In a test with embedded-atom potentials, this cell bound a vacancy 16% more strongly in Al and 26% more strongly in Cu than a cell over twice as wide. In 5 DFT repeats, a line at least half as long again changed the binding by 0.015 eV (3%) on average. In 11 random cases, a search twice as wide and from another seed changed none by over 0.03 eV (3%). On nine bindings in Al, Cu, Mo and W, eight of them in smaller cells, r²SCAN in VASP differed by 0.012 eV (2%) on average, and by at most 0.035 eV (9%). On 27 in Al, Nb and Ta it differed by 0.029 eV (4%) on average, and most for Fe, whose moments differed too: by 0.12 eV (14%) in Ta, and by 0.23 eV in Nb, where our DFT code found no binding. In 58 tests of r²SCAN, PBEsol and RPBE on small cells, these settings gave forces within 0.5% of those at 600 eV with the default cores.", "binding_energy_eV": {"PBEsol": 0.26, "r²SCAN": 0.43, "RPBE": 0.36}, "agreement": "All find attraction. They span 0.17 eV, or 49% of their mean size.", "by_place": {"about": "PBEsol's binding at each unlike place that it relaxed, on the relaxations' mesh, plus the finer meshes' change of the best place's binding. So the other rows can be 0.1 eV off.", "columns": ["x from the core's middle (Å)", "y", "the clean site's volume (% over the crystal's)", "nearest atoms", "binding (eV)"], "rows": [[-0.9, 1.7, 7.5, "6 Al at 2.42–2.66 Å", 0.26], [4.7, -1.0, -1.9, "11 Al at 2.58–3.09 Å", 0.24], [2.2, 1.7, 7.9, "6 Al at 2.43–2.69 Å", 0.23], [-2.4, 1.7, 8.0, "6 Al at 2.43–2.69 Å", 0.22], [3.3, -3.5, -2.4, "12 Al at 2.68–3.03 Å", 0.06], [3.4, -12.8, 0.0, "12 Al at 2.77–2.90 Å", 0.0, "between the dislocations"]]}, "structures_in_PBEsol": {"about": "Of the main states. Atoms are given in Å from the guest, with z along the line, and at the core y normal to {111}. The crystal's nearest neighbours are 2.84 Å apart. A Löwdin charge depends on its basis, and suits only a comparison of the two places.", "clean_core": {"atoms_unlike_the_crystal's_by_common_neighbour_analysis_in_4.92_ang_of_line": {"hcp": 7, "other": 8}}, "at_the_core": {"ang_from_the_core's_middle": 1.9, "side": "away from the extra half-plane (stretched)", "clean_site's_Voronoi_volume_percent_over_the_crystal's": 7.5, "nearest_atoms": "6 Al at 2.42–2.66 Å", "ang_off_its_site": 0.75, "host_atoms_that_moved_over_0.3_bonds": 0, "Lowdin_charge_e": -0.12, "moment_added_to_the_cell_muB": 0.0, "atoms": ["P 0.00 0.00 0.00", "Al 0.01 1.97 -1.39", "Al 0.08 -2.50 -0.61", "Al 1.80 -0.31 -1.83", "Al -1.79 -0.31 -1.88", "Al 1.55 1.77 1.24", "Al -1.53 1.80 1.22", "Al -3.29 -0.31 0.55", "Al 3.28 -0.36 0.63", "Al -1.25 -2.69 1.82", "Al -1.65 -0.34 3.10", "Al 1.43 -2.70 1.80", "Al 1.63 -0.36 3.15", "Al -2.58 -2.71 -0.58", "Al -3.12 2.00 -1.21", "Al 3.17 1.95 -1.18", "Al 2.74 -2.73 -0.62", "Al 0.01 1.84 3.74", "Al 0.00 -0.31 -4.17"]}, "in_the_perfect_crystal": {"nearest_atoms": "12 Al at 2.80–2.85 Å", "ang_off_its_site": 0.03, "host_atoms_that_moved_over_0.3_bonds": 0, "Lowdin_charge_e": -0.01, "moment_added_to_the_cell_muB": 0.0, "atoms": ["P 0.00 0.00 0.00", "Al -1.40 0.00 -2.43", "Al 1.43 0.00 -2.42", "Al -2.81 0.00 0.03", "Al -1.40 -2.30 -0.79", "Al 0.01 2.31 -1.61", "Al 1.42 -2.30 -0.79", "Al -1.40 2.30 0.84", "Al 2.83 0.00 0.02", "Al 0.01 -2.30 1.66", "Al -1.40 0.00 2.47", "Al 1.43 2.31 0.84", "Al 1.43 0.00 2.47", "Al 0.01 -2.31 -3.24", "Al -2.82 2.31 -1.61", "Al -2.82 -2.31 1.66", "Al 2.85 2.31 -1.61", "Al 0.01 2.31 3.29", "Al 2.84 -2.31 1.66"]}}, "run_times": ["PBEsol relaxation of the host alone in the dipole's cell, with a search for lower electronic states, in our DFT code (744 atoms): 41 s on one H100.", "a search of a defect's sites and shapes, with the learned potential PET-MAD, 2 runs (288 to 744 atoms): 110 to 282 s each on 16 vCPUs (AMD EPYC).", "PBEsol relaxation of the defect in the dipole's cell, with a search for lower electronic states, in our DFT code, 6 runs (744 atoms): 43 to 52 s each on one H100.", "PBEsol single point of the host alone in the dipole's cell, on a finer mesh, in our DFT code (744 atoms): 31 s on one H100.", "PBEsol single point of the defect in the dipole's cell, on a finer mesh, in our DFT code, 3 runs (744 atoms): 32 to 36 s each on one H100.", "r²SCAN single point of the defect in the dipole's cell, with a search for lower electronic states, in our DFT code (744 atoms): 49 s on one H100.", "r²SCAN single point of the host alone in the dipole's cell, with a search for lower electronic states, in our DFT code (744 atoms): 47 s on one H100.", "RPBE single point of the defect in the dipole's cell, with a search for lower electronic states, in our DFT code (744 atoms): 35 s on one H100.", "RPBE single point of the host alone in the dipole's cell, with a search for lower electronic states, in our DFT code (744 atoms): 30 s on one H200.", "PBEsol relaxation of the host alone in the perfect supercell, with a search for lower electronic states, in our DFT code (288 atoms): 209 s on 8 vCPUs (AMD EPYC).", "PBEsol relaxation of the defect in the perfect supercell, with a search for lower electronic states, in our DFT code, 2 runs (288 atoms): 273 to 611 s each on 8 vCPUs (AMD EPYC, Intel Xeon).", "PBEsol single point of the host alone in the perfect supercell, on a finer mesh, in our DFT code (288 atoms): 161 s on 32 vCPUs (AMD EPYC).", "PBEsol single point of the defect in the perfect supercell, on a finer mesh, in our DFT code (288 atoms): 730 s on 32 vCPUs (Intel Xeon).", "r²SCAN single point of the defect in the perfect supercell, with a search for lower electronic states, in our DFT code (288 atoms): 303 s on 8 vCPUs (AMD EPYC).", "r²SCAN single point of the host alone in the perfect supercell, with a search for lower electronic states, in our DFT code (288 atoms): 309 s on 8 vCPUs (AMD EPYC).", "RPBE single point of the defect in the perfect supercell, with a search for lower electronic states, in our DFT code (288 atoms): 222 s on 8 vCPUs (AMD EPYC).", "RPBE single point of the host alone in the perfect supercell, with a search for lower electronic states, in our DFT code (288 atoms): 231 s on 8 vCPUs (AMD EPYC)."]}